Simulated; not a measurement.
{"formula": "ZrTiNi", "space_group": "Pnma", "property": "magnetic ground state among collinear orders", "method": {"name": "r²SCAN", "program": "dft", "known_error": "On metals of V to Ni other than oxides and halides in our tests, it told rightly whether a magnet has a net moment or is an antiferromagnet in 82 of 96, made strong magnets' net moments 14% too large on average, and gave moments to 13 of 22 that have no magnetic order. Its competing phases and elements may have used any of our builds. Put on one zero, their energies agreed within 0.13 meV per atom in nine of ten, but about one magnetic run in fifty ended in another state."}, "structure": {"cell": {"a": 6.867, "b": 4.168, "c": 7.057}, "sites": [["Zr", "4c", 0.0314, 0.25, 0.1674], ["Ti", "4c", 0.1437, 0.25, 0.5829], ["Ni", "4c", 0.2887, 0.25, 0.9025]], "relaxed_in": "r²SCAN", "starting_structure": "a guess, made by putting other elements into another crystal's structure, and relaxing or resizing it with learned potentials"}, "values": {"magnetic_order": "none", "kind_of_order_is_decided_in_this_method": true, "net_moment_μB_per_formula_unit": 0.0}, "ground_state": {"method": "r²SCAN", "program": "dft", "energy_above_hull_meV_per_atom": 0}, "notes_on_the_results": {"notes": ["No lower state came from starting with parallel or opposed spins."]}}